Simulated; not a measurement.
{"formula": "Pd4Ag3Al", "space_group": "I4/mmm", "property": "Bader charges", "method": {"name": "r²SCAN, with Bader's analysis of the density", "program": "our DFT code", "known_error": "In our tests on over 100 crystals, our DFT code's and VASP's mean charges of an element differed by 0.01 e in the median, and by about 0.3 e at most, in perchlorates, where our DFT code's match a calculation with all the electrons."}, "notes": ["Sites are numbered by element in the order of the structure's list, and are given only where an element's atoms differ by 0.05 e or more.", "A Bader charge is not an oxidation state: in a salt it's usually smaller, and in an alloy it also counts how the atoms share the space.", "Our own script averages the atoms' charges, and gives any maximum of the density on a bond between two like atoms of a non-metal or metalloid to those atoms.", "Electrons between the atoms, as in an electride, count as an atom's unless the density has a maximum there."], "values": {"mean_charges_e": {"Pd": -0.48, "Ag": 0.06, "Al": 1.72}, "charges_of_unlike_sites_e": {"Ag1": 0.0, "Ag2": 0.09}, "mean_basin_volumes_Å3": {"Pd": 17.5, "Ag": 15.6, "Al": 7.4}}, "structure": {"cell": {"a": 4.195, "c": 14.141}, "sites": [["Pd", "8g", 0, 0.5, 0.1167], ["Ag", "2a", 0, 0, 0], ["Ag", "4e", 0, 0, 0.2497], ["Al", "2b", 0, 0, 0.5]], "relaxed_in": "r²SCAN", "starting_structure": "a guess, made by putting other elements into a known structure and scaling its cell"}, "ground_state": {"method": "r²SCAN", "program": "our DFT code", "energy_above_hull_meV_per_atom": 37, "magnetic_order": "none"}, "run_times": {"this_property": ["Our DFT code, r²SCAN single point with Bader charges (8 atoms, 800 k-points): 22 s on 4 vCPUs (AMD EPYC)."]}}